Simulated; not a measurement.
{"material": "Cmmm Nb₅B₆(010) on P4/nmm LaSF(001)", "family": "metals on semiconductors and insulators", "design": {"substrate": "LaSF", "film": "Nb5B6", "fit": 1}, "method": "One abrupt interface between two stoichiometric slabs in vacuum, at 0 K, with the film strained to the substrate. Each crystal was relaxed beforehand in r²SCAN+rVV10 in VASP. The learned potential PET-MAD ranked its faces and endings, and with D3 chose the arrangement, and but for a ferromagnet set the film's thinning and inner displacements and each slab's far face, which DFT holds as they are. r²SCAN+rVV10 in our DFT code (PAW, 480 eV, dipole correction) relaxed up to 6 Å on each side of the interface, and the same atoms of each slab alone, for up to three pairs of endings. The values are those of the pair with the highest work of separation less what its two cuts cost in the potential. Band edges are those of the unstrained bulk crystals in HSE06, plus any spin–orbit shift from r²SCAN in VASP, lined up by the atoms' potentials in each slab's middle, and followed to the interface along any field there.", "check_against_measurements": {"summary": "The barriers were compared with published measurements on 249 pairs, whatever face was measured and with a pair's two barriers related by its measured gap, and were 0.45 eV off for electrons and 0.53 for holes (root mean square), with the largest misses on wide gaps. Their differences between two substrates under one metal beat predicting none, though for electrons only narrowly without the gaps of over 5 eV, but those between two metals on one substrate didn't: they were 0.44 eV off against 0.38, though 70% of those measured at 0.2 eV or more had the right sign. The works were compared with those of 62 pairs, mostly from liquid drops on ceramics or glass and then raised by 28% (the median by which the solid metals' calculated surface energies exceed their liquids' measured surface tensions), and were 0.76 J/m² too high on average, most of all on nitrides, SiC and diamond, and their differences were worse than predicting none (1.04 against 0.54 J/m²). The dipole is unchecked. Where two metals' barriers were calculated to differ by 0.65 eV or more, the measured difference was typically a third of that, so a ranking of metals is the calculation's, and may not hold in real contacts. The 25 electron barriers that were calculated at 0.6 eV or less, with 1.5 eV or more for holes, were 0.5 eV too low on average. About a fifth of the library was added after this comparison: most of its magnets, ordered alloys and semimetals, every crystal of over 24 atoms, and those with Pr, Nd or a noble gas. Eleven electron barriers with those metals, seven of them Cr's, were then 0.77 eV off, or 0.43 without Cr on BN, which was 2.2 eV too low. Three more were stopped unfinished.", "properties": {"electron barrier": {"bar": "missed, with an error in a change of substrate of 0.63 eV, against a bar of 0.40 and 1.31 for predicting no change", "least_change_taken_as_resolved": "0.65 eV"}, "hole barrier": {"bar": "missed, with an error in a change of substrate of 0.80 eV, against a bar of 0.40 and 1.71 for predicting no change", "least_change_taken_as_resolved": "0.8 eV"}}, "failed": {"a barrier's change between two metals on one substrate": "an error of 0.44 eV, against a bar of 0.40 and 0.38 for predicting no change", "work of separation": "an error in a change of 1.04 J/m², against a bar of 0.45 and 0.54 for predicting no change"}}, "known_limit": "Against measurements of liquid metals on crystals with a gap, this method's works of separation did worse than predicting no change. They are those of ideal, clean faces, and can be many times the measured ones, above all on diamond, SiC and nitrides. Where a line on other endings gives only their values, their warnings weren't printed. Such an ending may have a field, charge in its bands, next to no gap or rearranged atoms, as about half of those in a test of junctions did.", "warnings": ["Nothing tests whether the two crystals would react, or whether this interface could be grown. Other faces, endings or oxygen contents can give very different values."], "caution": "Some of these results are doubtful; see the notes after them.", "substrate": {"formula": "LaSF", "space_group": "P4/nmm", "lattice_lengths_A": [4.039, 4.039, 6.932], "face": "(001)", "cells_in_the_ending": 1, "outer_planes_before_relaxing": "S, La at 0.8 Å, F₂ at 2.4 Å", "hse06_gap_eV": 2.35, "spin_orbit_coupling_included": true, "bare_ionisation_energy_eV": 7.01, "bare_electron_affinity_eV": 4.66}, "film": {"formula": "Nb5B6", "space_group": "Cmmm", "lattice_lengths_A": [3.152, 22.757, 3.299], "face": "(010)", "cells_in_the_ending": 1, "outer_planes_before_relaxing": "Nb, B at 0.7 Å, B at 1.8 Å, Nb at 2.5 Å", "bare_work_function_eV": 4.14}, "fit": "8 cells of Nb₅B₆(010) on 5 of LaSF(001), with [101] along [120], in 81.6 Å² and 266 atoms; the film is strained by +1.3% and −3.2% in the plane and +0.7% along its normal", "values": {"electron_barrier_eV": -0.11, "hole_barrier_eV": 2.47, "work_of_separation_J_per_m2": 2.01, "shortest_distance_across_A": 2.46, "interface_dipole_eV": -0.4}, "standard_errors": {"work_of_separation_J_per_m2": 0.02, "electron_barrier_eV": 0.2, "hole_barrier_eV": 0.2, "interface_dipole_eV": 0.02}, "definitions": {"electron_barrier_eV": "The substrate's conduction edge less the Fermi level.", "hole_barrier_eV": "The Fermi level less the substrate's valence edge.", "work_of_separation_J_per_m2": "The energy to part the interface into two relaxed slabs, with the film still strained.", "shortest_distance_across_A": "The shortest distance between an atom of the substrate and one of the film.", "interface_dipole_eV": "How far joining raises the film's levels against the substrate's, from where a common vacuum level puts them.", "standard_errors": "Rough allowances for tied endings, a field in a slab or charge in r²SCAN's bands. They aren't statistical, and leave out the method's own error."}, "search": ["the learned potential PET-MAD, with D3's dispersion, relaxed 32 placings of 2 pairs of endings, and has a work of separation of 2.16 J/m² for this one", "LaSF ends, before relaxing and in one cell of its face, in S, La at 0.8 Å, F₂ at 2.4 Å", "Nb₅B₆ ends, before relaxing and in one cell of its face, in Nb, B at 0.7 Å, B at 1.8 Å, Nb at 2.5 Å"], "other_endings": ["in the same DFT with Nb₅B₆ ending in Nb, B at 0.7 Å, B at 1.7 Å, Nb at 2.6 Å, which ranks 0.04 J/m² behind: electron barrier −0.16 eV, hole barrier 2.52 eV, dipole −0.35 eV and work of separation 1.97 J/m²", "another pair of endings ties with the first, in this ranking or in the potential's alone, so its values could have come first"], "bonding": "shortest distance across 2.46 Å (Nb–S, the film's atom first); contacts within 1.17 times their covalent radii and 0.7 Å of both atoms' shortest: Nb–S 14.7 per nm² at 2.46–2.88 Å, B–La 1.2 per nm² at 3.26 Å, Nb–La 4.9 per nm² at 3.36–3.38 Å", "structure": {"cell_A": [[4.039, 8.077, 0.0], [-8.077, 4.039, 0.0], [0.0, 0.0, 56.0]], "symbols": "S La F F La S S La F F La S S La F F La S S La F F La S S La F F La S S La F F La S S La F F La S S La F F La S S La F F La S S La F F La S S La F F La S S La F F La S S La F F La S S La F F La S S La F F La S Nb B B Nb B B Nb Nb B B Nb Nb B B Nb B B Nb Nb B B Nb Nb B B Nb B B Nb Nb B B Nb Nb B B Nb B B Nb Nb B B Nb Nb B B Nb B B Nb Nb B B Nb Nb B B Nb B B Nb Nb B B Nb Nb B B Nb B B Nb Nb B B Nb Nb B B Nb B B Nb Nb B B Nb Nb B B Nb B B Nb Nb B B Nb Nb B B Nb B B Nb Nb B B Nb Nb B B Nb B B Nb Nb B B Nb Nb B B Nb B B Nb Nb B B Nb Nb B B Nb B B Nb Nb B B Nb Nb B B Nb B B Nb Nb B B Nb Nb B B Nb B B Nb Nb B B Nb Nb B B Nb B B Nb Nb B B Nb", "substrate_atoms": 90, "positions_from_the_learned_potential_A": [[-2.02, 4.04, 6.97], [-4.03, 6.05, 7.87], [-4.03, 4.03, 9.49], [-2.02, 6.05, 9.48], [-2.02, 4.04, 11.09], [-4.04, 6.06, 11.91], [-2.02, 4.04, 14.02], [-4.04, 6.06, 14.84], [-4.04, 4.04, 16.43], [-2.02, 6.06, 16.43], [-2.02, 4.04, 18.02], [-4.04, 6.06, 18.85], [-2.02, 4.04, 20.95], [-4.04, 6.06, 21.7], [-4.07, 4.07, 23.41], [-2.06, 6.02, 23.4], [-2.04, 3.95, 24.86], [-4.03, 6.05, 26.27], [-2.02, 8.08, 6.97], [-4.03, 10.09, 7.87], [-4.03, 8.07, 9.49], [-2.02, 10.09, 9.48], [-2.02, 8.08, 11.09], [-4.04, 10.1, 11.91], [-2.02, 8.08, 14.02], [-4.04, 10.1, 14.84], [-4.04, 8.08, 16.43], [-2.02, 10.1, 16.43], [-2.02, 8.08, 18.02], [-4.04, 10.1, 18.85], [-2.02, 8.08, 20.95], [-4.04, 10.11, 21.72], [-4.0, 8.03, 23.41], [-2.02, 10.1, 23.33], [-1.93, 8.05, 24.85], [-3.86, 9.91, 25.88], [-6.06, 4.04, 6.97], [0.0, 2.01, 7.87], [-4.03, 12.11, 9.49], [-6.06, 6.05, 9.48], [-6.06, 4.04, 11.09], [-0.0, 2.02, 11.91], [-6.06, 4.04, 14.02], [-0.0, 2.02, 14.84], [0.0, 0.0, 16.43], [-6.06, 6.06, 16.43], [-6.06, 4.04, 18.02], [-0.0, 2.02, 18.85], [-6.06, 4.04, 20.95], [-0.01, 2.01, 21.72], [3.97, 8.08, 23.46], [-6.01, 6.09, 23.41], [-6.14, 4.07, 24.85], [0.19, 2.2, 25.88], [-6.06, 8.08, 6.97], [0.0, 6.05, 7.87], [0.01, 4.03, 9.49], [2.02, 6.05, 9.48], [-6.06, 8.08, 11.09], [0.0, 6.06, 11.91], [2.02, 4.04, 14.02], [0.0, 6.06, 14.84], [-0.0, 4.04, 16.43], [2.02, 6.06, 16.43], [2.02, 4.04, 18.02], [0.0, 6.06, 18.85], [2.02, 4.04, 20.95], [0.01, 6.06, 21.72], [0.0, 4.04, 23.34], [2.03, 6.12, 23.46], [2.05, 4.13, 24.86], [-0.18, 5.88, 25.87], [2.02, 8.08, 6.97], [0.0, 10.09, 7.87], [0.01, 8.07, 9.49], [-2.02, 2.02, 9.48], [2.02, 8.08, 11.09], [0.0, 10.1, 11.91], [2.02, 8.08, 14.02], [0.0, 10.1, 14.84], [-0.0, 8.08, 16.43], [-2.02, 2.02, 16.43], [2.02, 8.08, 18.02], [0.0, 10.1, 18.85], [2.02, 8.08, 20.95], [0.01, 10.08, 21.72], [0.07, 8.07, 23.46], [-2.02, 1.95, 23.46], [2.02, 8.08, 25.22], [-4.21, 2.2, 25.88], [-0.01, 4.04, 49.03], [1.0, 6.05, 48.32], [1.51, 4.54, 47.36], [-0.51, 5.55, 46.46], [1.51, 4.54, 45.56], [-6.06, 7.06, 44.6], [-0.01, 4.04, 43.85], [1.0, 6.05, 42.03], [-0.01, 4.04, 41.27], [0.5, 2.52, 40.23], [1.51, 4.54, 39.47], [-0.51, 5.55, 37.64], [1.51, 4.54, 36.89], [1.01, 6.05, 35.93], [-0.0, 4.04, 35.02], [-6.06, 7.06, 34.12], [1.51, 4.54, 33.15], [-0.51, 5.55, 32.42], [1.5, 4.53, 30.57], [-0.52, 5.56, 29.8], [-0.01, 4.04, 28.83], [0.97, 6.05, 28.04], [2.01, 8.07, 49.03], [-1.02, 2.01, 48.32], [-0.51, 0.5, 47.36], [-2.53, 1.51, 46.46], [-0.51, 0.5, 45.56], [-4.04, 11.1, 44.6], [2.01, 8.07, 43.85], [-1.02, 2.02, 42.03], [2.01, 8.07, 41.27], [2.52, 6.56, 40.23], [-0.51, 0.5, 39.47], [-2.53, 1.51, 37.64], [-0.51, 0.5, 36.89], [-1.01, 2.02, 35.93], [2.02, 8.07, 35.02], [-4.04, 11.1, 34.12], [-0.51, 0.5, 33.15], [-2.53, 1.51, 32.41], [-0.52, 0.5, 30.56], [-2.52, 1.51, 29.79], [2.01, 8.07, 28.75], [-0.98, 2.02, 28.04], [-7.07, 5.05, 49.03], [-6.07, 7.06, 48.32], [-5.56, 5.55, 47.36], [0.5, 2.52, 46.46], [-5.56, 5.55, 45.56], [-5.05, 4.04, 44.6], [-7.07, 5.04, 43.85], [-6.06, 7.06, 42.03], [-7.07, 5.05, 41.27], [-6.57, 3.53, 40.23], [-5.56, 5.55, 39.47], [0.5, 2.52, 37.64], [-5.56, 5.55, 36.89], [-6.06, 7.06, 35.93], [-7.07, 5.05, 35.02], [-5.05, 4.04, 34.12], [-5.56, 5.55, 33.15], [0.5, 2.52, 32.42], [-5.56, 5.54, 30.59], [0.51, 2.51, 29.8], [-7.05, 4.99, 28.84], [-6.07, 6.95, 27.96], [-4.04, 6.05, 49.03], [-3.04, 8.07, 48.32], [-2.53, 6.56, 47.36], [-4.55, 7.57, 46.46], [-2.53, 6.56, 45.56], [-2.03, 5.04, 44.6], [-4.04, 6.05, 43.85], [-3.03, 8.07, 42.03], [-4.04, 6.05, 41.27], [-3.54, 4.54, 40.23], [-2.53, 6.56, 39.47], [-4.55, 7.57, 37.64], [-2.53, 6.56, 36.89], [-3.03, 8.07, 35.93], [-4.04, 6.06, 35.02], [-2.02, 5.05, 34.12], [-2.53, 6.56, 33.15], [-4.55, 7.57, 32.42], [-2.53, 6.57, 30.59], [-4.56, 7.57, 29.8], [-4.05, 6.05, 28.94], [-3.14, 8.08, 27.95], [-5.05, 9.08, 49.03], [-4.05, 11.1, 48.32], [-3.54, 9.59, 47.36], [2.52, 6.56, 46.46], [-3.54, 9.59, 45.56], [-3.04, 8.07, 44.6], [-5.05, 9.08, 43.85], [-4.04, 11.1, 42.03], [-5.05, 9.08, 41.27], [-4.55, 7.57, 40.23], [-3.54, 9.59, 39.47], [2.52, 6.56, 37.64], [-3.54, 9.59, 36.89], [-4.04, 11.1, 35.93], [-5.05, 9.08, 35.02], [-3.03, 8.07, 34.12], [-3.54, 9.59, 33.15], [2.52, 6.56, 32.41], [-3.55, 9.59, 30.57], [2.51, 6.56, 29.79], [-5.1, 9.05, 28.84], [-4.04, 11.06, 28.04], [-2.03, 10.09, 49.03], [-5.06, 4.03, 48.32], [-4.55, 2.52, 47.36], [-6.57, 3.53, 46.46], [-4.55, 2.52, 45.56], [-0.01, 9.08, 44.6], [-2.03, 10.09, 43.85], [-5.05, 4.03, 42.03], [-2.02, 10.09, 41.27], [-1.52, 8.58, 40.23], [-4.55, 2.52, 39.47], [-6.57, 3.53, 37.64], [-4.55, 2.52, 36.89], [-5.05, 4.04, 35.93], [-2.02, 10.09, 35.02], [-0.0, 9.08, 34.12], [-4.55, 2.52, 33.15], [-6.57, 3.53, 32.41], [-4.54, 2.52, 30.57], [-6.54, 3.52, 29.77], [-2.02, 10.09, 28.83], [-4.94, 4.03, 27.95], [-3.04, 3.03, 49.03], [-2.03, 5.04, 48.32], [-1.52, 3.53, 47.36], [-3.54, 4.54, 46.46], [-1.52, 3.53, 45.56], [-1.02, 2.02, 44.6], [-3.04, 3.03, 43.85], [-2.03, 5.04, 42.03], [-3.03, 3.03, 41.27], [-2.53, 1.51, 40.23], [-1.52, 3.53, 39.47], [-3.54, 4.54, 37.64], [-1.52, 3.53, 36.89], [-2.02, 5.05, 35.93], [-3.03, 3.03, 35.02], [-1.01, 2.02, 34.12], [-1.52, 3.53, 33.15], [-3.54, 4.54, 32.42], [-1.52, 3.54, 30.57], [-3.53, 4.54, 29.8], [-2.99, 3.05, 28.84], [-2.02, 5.16, 27.96], [-1.02, 7.06, 49.03], [-0.01, 9.08, 48.32], [0.5, 7.57, 47.36], [-1.52, 8.58, 46.46], [0.5, 7.57, 45.56], [1.0, 6.05, 44.6], [-1.02, 7.06, 43.85], [-0.01, 9.08, 42.03], [-1.01, 7.06, 41.27], [-0.51, 5.55, 40.23], [0.5, 7.57, 39.47], [-1.52, 8.58, 37.64], [0.5, 7.57, 36.89], [-0.0, 9.08, 35.93], [-1.01, 7.06, 35.02], [1.01, 6.06, 34.12], [0.5, 7.57, 33.15], [-1.52, 8.58, 32.41], [0.5, 7.57, 30.56], [-1.55, 8.58, 29.77], [-1.04, 7.12, 28.84], [-0.01, 9.13, 28.04]], "relaxed_positions_A": [[-2.02, 4.04, 6.97], [-4.03, 6.05, 7.87], [-4.03, 4.03, 9.49], [-2.02, 6.05, 9.48], [-2.02, 4.04, 11.09], [-4.04, 6.06, 11.91], [-2.02, 4.04, 14.02], [-4.04, 6.06, 14.84], [-4.04, 4.04, 16.43], [-2.02, 6.06, 16.43], [-2.02, 4.04, 18.02], [-4.04, 6.06, 18.85], [-2.02, 4.04, 20.95], [-4.04, 6.06, 21.72], [-4.08, 4.08, 23.39], [-2.05, 6.01, 23.38], [-2.05, 3.93, 24.85], [-4.04, 6.06, 26.32], [-2.02, 8.08, 6.97], [-4.03, 10.09, 7.87], [-4.03, 8.07, 9.49], [-2.02, 10.09, 9.48], [-2.02, 8.08, 11.09], [-4.04, 10.1, 11.91], [-2.02, 8.08, 14.02], [-4.04, 10.1, 14.84], [-4.04, 8.08, 16.43], [-2.02, 10.1, 16.43], [-2.02, 8.08, 18.02], [-4.04, 10.1, 18.85], [-2.02, 8.08, 20.95], [-4.05, 10.11, 21.75], [-4.0, 8.04, 23.39], [-2.02, 10.1, 23.28], [-1.9, 8.05, 24.83], [-3.8, 9.89, 25.88], [-6.06, 4.04, 6.97], [0.0, 2.01, 7.87], [-4.03, 12.11, 9.49], [-6.06, 6.05, 9.48], [-6.06, 4.04, 11.09], [0.0, 2.02, 11.91], [-6.06, 4.04, 14.02], [0.0, 2.02, 14.84], [0.0, 0.0, 16.43], [-6.06, 6.06, 16.43], [-6.06, 4.04, 18.02], [0.0, 2.02, 18.85], [-6.06, 4.04, 20.95], [-0.02, 2.01, 21.76], [3.96, 8.06, 23.44], [-6.02, 6.1, 23.38], [-6.17, 4.07, 24.83], [0.18, 2.24, 25.88], [-6.06, 8.08, 6.97], [0.0, 6.05, 7.87], [0.01, 4.03, 9.49], [2.02, 6.05, 9.48], [-6.06, 8.08, 11.09], [0.0, 6.06, 11.91], [2.02, 4.04, 14.02], [0.0, 6.06, 14.84], [0.0, 4.04, 16.43], [2.02, 6.06, 16.43], [2.02, 4.04, 18.02], [0.0, 6.06, 18.85], [2.02, 4.04, 20.95], [0.02, 6.07, 21.76], [0.0, 4.04, 23.29], [2.01, 6.12, 23.44], [2.05, 4.15, 24.85], [-0.18, 5.84, 25.87], [2.02, 8.08, 6.97], [0.0, 10.09, 7.87], [0.01, 8.07, 9.49], [-2.02, 2.02, 9.48], [2.02, 8.08, 11.09], [0.0, 10.1, 11.91], [2.02, 8.08, 14.02], [0.0, 10.1, 14.84], [0.0, 8.08, 16.43], [-2.02, 2.02, 16.43], [2.02, 8.08, 18.02], [0.0, 10.1, 18.85], [2.02, 8.08, 20.95], [0.01, 10.08, 21.75], [0.08, 8.09, 23.44], [-2.01, 1.96, 23.44], [2.02, 8.08, 25.42], [-4.27, 2.22, 25.88], [-0.0, 4.04, 49.07], [1.01, 6.06, 48.36], [1.51, 4.54, 47.4], [-0.51, 5.55, 46.5], [1.51, 4.54, 45.6], [-6.06, 7.07, 44.64], [-0.0, 4.04, 43.89], [1.01, 6.06, 42.07], [-0.0, 4.04, 41.31], [0.5, 2.52, 40.27], [1.51, 4.54, 39.51], [-0.51, 5.55, 37.68], [1.51, 4.54, 36.93], [1.01, 6.06, 35.97], [-0.0, 4.04, 35.06], [-6.06, 7.07, 34.16], [1.51, 4.54, 33.19], [-0.51, 5.56, 32.44], [1.52, 4.54, 30.6], [-0.51, 5.56, 29.82], [-0.0, 4.04, 28.86], [0.96, 6.04, 28.06], [2.02, 8.08, 49.07], [-1.01, 2.02, 48.36], [-0.51, 0.51, 47.4], [-2.53, 1.51, 46.5], [-0.51, 0.51, 45.6], [-4.04, 11.11, 44.64], [2.02, 8.08, 43.89], [-1.01, 2.02, 42.07], [2.02, 8.08, 41.31], [2.52, 6.56, 40.27], [-0.51, 0.5, 39.51], [-2.53, 1.51, 37.68], [-0.51, 0.5, 36.93], [-1.01, 2.02, 35.97], [2.02, 8.08, 35.06], [-4.04, 11.11, 34.16], [-0.51, 0.5, 33.19], [-2.53, 1.51, 32.44], [-0.51, 0.5, 30.58], [-2.52, 1.51, 29.78], [2.02, 8.08, 28.68], [-0.96, 2.04, 28.06], [-7.07, 5.05, 49.07], [-6.06, 7.07, 48.36], [-5.56, 5.55, 47.4], [0.5, 2.52, 46.5], [-5.56, 5.55, 45.6], [-5.05, 4.04, 44.64], [-7.07, 5.05, 43.89], [-6.06, 7.07, 42.07], [-7.07, 5.05, 41.31], [-6.56, 3.53, 40.27], [-5.56, 5.55, 39.51], [0.5, 2.52, 37.68], [-5.55, 5.55, 36.93], [-6.06, 7.07, 35.97], [-7.07, 5.05, 35.06], [-5.05, 4.04, 34.16], [-5.55, 5.55, 33.19], [0.5, 2.52, 32.44], [-5.56, 5.55, 30.61], [0.51, 2.51, 29.82], [-7.05, 4.98, 28.84], [-6.07, 6.94, 28.0], [-4.04, 6.06, 49.07], [-3.03, 8.08, 48.36], [-2.53, 6.56, 47.4], [-4.55, 7.57, 46.5], [-2.53, 6.56, 45.6], [-2.02, 5.05, 44.64], [-4.04, 6.06, 43.89], [-3.03, 8.08, 42.07], [-4.04, 6.06, 41.31], [-3.54, 4.54, 40.27], [-2.53, 6.56, 39.51], [-4.55, 7.57, 37.68], [-2.53, 6.56, 36.93], [-3.03, 8.08, 35.97], [-4.04, 6.06, 35.06], [-2.02, 5.05, 34.16], [-2.53, 6.56, 33.19], [-4.54, 7.57, 32.45], [-2.52, 6.56, 30.61], [-4.55, 7.57, 29.81], [-4.04, 6.06, 28.99], [-3.13, 8.1, 27.96], [-5.05, 9.09, 49.07], [-4.04, 11.1, 48.36], [-3.54, 9.59, 47.4], [2.52, 6.56, 46.5], [-3.54, 9.59, 45.6], [-3.03, 8.08, 44.64], [-5.05, 9.09, 43.89], [-4.04, 11.1, 42.07], [-5.05, 9.09, 41.31], [-4.55, 7.57, 40.27], [-3.54, 9.59, 39.51], [2.52, 6.56, 37.68], [-3.54, 9.59, 36.93], [-4.04, 11.11, 35.97], [-5.05, 9.09, 35.06], [-3.03, 8.08, 34.16], [-3.54, 9.59, 33.19], [2.52, 6.56, 32.44], [-3.54, 9.59, 30.58], [2.51, 6.56, 29.78], [-5.11, 9.05, 28.84], [-4.02, 11.04, 28.05], [-2.02, 10.1, 49.07], [-5.05, 4.04, 48.36], [-4.55, 2.52, 47.4], [-6.56, 3.53, 46.5], [-4.55, 2.52, 45.6], [-0.0, 9.09, 44.64], [-2.02, 10.1, 43.89], [-5.05, 4.04, 42.07], [-2.02, 10.1, 41.31], [-1.52, 8.58, 40.27], [-4.55, 2.52, 39.51], [-6.56, 3.53, 37.68], [-4.55, 2.52, 36.93], [-5.05, 4.04, 35.97], [-2.02, 10.1, 35.06], [-0.0, 9.09, 34.16], [-4.55, 2.52, 33.19], [-6.56, 3.53, 32.45], [-4.54, 2.52, 30.58], [-6.54, 3.53, 29.79], [-2.02, 10.1, 28.85], [-4.95, 4.01, 27.96], [-3.03, 3.03, 49.07], [-2.02, 5.05, 48.36], [-1.52, 3.53, 47.4], [-3.54, 4.54, 46.5], [-1.52, 3.53, 45.6], [-1.01, 2.02, 44.64], [-3.03, 3.03, 43.89], [-2.02, 5.05, 42.07], [-3.03, 3.03, 41.31], [-2.53, 1.51, 40.27], [-1.52, 3.53, 39.51], [-3.54, 4.54, 37.68], [-1.52, 3.53, 36.93], [-2.02, 5.05, 35.97], [-3.03, 3.03, 35.06], [-1.01, 2.02, 34.16], [-1.52, 3.53, 33.19], [-3.54, 4.54, 32.45], [-1.52, 3.54, 30.6], [-3.53, 4.54, 29.81], [-2.97, 3.06, 28.84], [-2.01, 5.17, 28.0], [-1.01, 7.07, 49.07], [-0.0, 9.08, 48.36], [0.5, 7.57, 47.4], [-1.52, 8.58, 46.5], [0.5, 7.57, 45.6], [1.01, 6.06, 44.64], [-1.01, 7.07, 43.89], [-0.0, 9.09, 42.07], [-1.01, 7.07, 41.31], [-0.51, 5.55, 40.27], [0.5, 7.57, 39.51], [-1.52, 8.58, 37.68], [0.5, 7.57, 36.93], [-0.0, 9.09, 35.97], [-1.01, 7.07, 35.06], [1.01, 6.06, 34.16], [0.5, 7.57, 33.19], [-1.52, 8.59, 32.45], [0.51, 7.58, 30.58], [-1.54, 8.58, 29.79], [-1.03, 7.13, 28.84], [-0.02, 9.15, 28.05]], "largest_force_eV_per_A": 0.054}, "notes_on_the_results": {"warnings": ["The Fermi level has reached r²SCAN's own conduction band, whose carriers hold it back, so the barriers are less sure. The edges are read just behind the relaxed atoms.", "A negative barrier's size isn't reliable, since the edges were corrected after the charge had settled, and the k-mesh misses the band's extremum. It means that there is little or no barrier, and that the other is about the gap."]}, "run_times": ["structure search with the learned potential PET-MAD and D3 (266 atoms): 498 s on 16 vCPUs (AMD EPYC).", "r²SCAN+rVV10 potentials and edges of a bulk crystal in our DFT code (6 atoms): 9 s on 16 vCPUs (Intel Xeon).", "HSE06 band edges of a bulk crystal in our DFT code (6 atoms): 19 s on 16 vCPUs (Intel Xeon).", "r²SCAN+rVV10 relaxation of a slab in our DFT code, 5 runs (90 to 266 atoms): 94 to 1,474 s each on 16 vCPUs (AMD EPYC, Intel Xeon).", "r²SCAN+rVV10 single point of a slab in our DFT code, 2 runs (266 atoms): 349 to 397 s each on 60 vCPUs (AMD EPYC).", "r²SCAN+rVV10 single point of a slab in our DFT code, 3 runs (90 to 176 atoms): 93 to 252 s each on 16 vCPUs (AMD EPYC, Intel Xeon)."]}